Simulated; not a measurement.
{"material": "Fm-3m Ca(100) on Pbam PbZrO₃(100)", "family": "metals on semiconductors and insulators", "design": {"substrate": "PbZrO3", "film": "Ca", "fit": 1}, "method": "Our DFT code. r²SCAN+rVV10 with PAW at 480 eV and a dipole correction, on two stoichiometric slabs that meet at one interface, in vacuum. A metal's slab is about 12 Å thick, and another's about 18 to 22 Å, or less in the densest crystals. The learned potential PET-MAD, with D3, thins the strained film, relaxes each slab's far face, and searches the placings of a few stored endings. It moves a magnetic metal, and some other magnets, only as a whole, and those thin as a usual metal does. For up to three pairs of endings, DFT then relaxes up to 6 Å on each side of the interface, with the rest of the film rigid, and the same atoms of each slab alone. The values are those of the pair with the highest work of separation less the cost of its two cuts, which is the potential's less what the bare slabs gain in DFT. Band edges are the unstrained bulk crystals' in HSE06, plus spin–orbit shifts from r²SCAN in VASP where an element is as heavy as Cu (in a magnet, only with Se, Br, Te or I). They are lined up by the atoms' potentials in each slab's middle, and followed to the interface along any field there. Where a metal's carriers enter r²SCAN's own bands, they are read just behind the relaxed atoms. The crystals were relaxed once beforehand in VASP's r²SCAN+rVV10, and PET-MAD ranked their faces.", "check_against_measurements": {"summary": "The barriers were compared with published measurements on 249 pairs, whatever face was measured and with a pair's two barriers related by its measured gap, and were 0.45 eV off for electrons and 0.53 for holes (root mean square), with the largest misses on wide gaps. Their differences between two substrates under one metal beat predicting none, though for electrons only narrowly without the gaps of over 5 eV, but those between two metals on one substrate didn't: they were 0.44 eV off against 0.38, though 70% of those measured at 0.2 eV or more had the right sign. The works were compared with those of 62 pairs, mostly from liquid drops on ceramics or glass and then raised by 28% (the median by which the solid metals' calculated surface energies exceed their liquids' measured surface tensions), and were 0.76 J/m² too high on average, most of all on nitrides, SiC and diamond, and their differences were worse than predicting none (1.04 against 0.54 J/m²). The dipole is unchecked. Where two metals' barriers were calculated to differ by 0.65 eV or more, the measured difference was typically a third of that, so a ranking of metals is the calculation's, and may not hold in real contacts. The 25 electron barriers that were calculated at 0.6 eV or less, with 1.5 eV or more for holes, were 0.5 eV too low on average. About a fifth of the library was added after this comparison: most of its magnets, ordered alloys and semimetals, every crystal of over 24 atoms, and those with Pr, Nd or a noble gas. Eleven electron barriers with those metals, seven of them Cr's, were then 0.77 eV off, or 0.43 without Cr on BN, which was 2.2 eV too low. Three more were stopped unfinished.", "properties": {"electron barrier": {"bar": "missed, with an error in a change of substrate of 0.63 eV, against a bar of 0.40 and 1.31 for predicting no change", "least_change_taken_as_resolved": "0.65 eV"}, "hole barrier": {"bar": "missed, with an error in a change of substrate of 0.80 eV, against a bar of 0.40 and 1.71 for predicting no change", "least_change_taken_as_resolved": "0.8 eV"}}, "failed": {"a barrier's change between two metals on one substrate": "an error of 0.44 eV, against a bar of 0.40 and 0.38 for predicting no change", "work of separation": "an error in a change of 1.04 J/m², against a bar of 0.45 and 0.54 for predicting no change"}}, "known_limit": "Against measurements of liquid metals on crystals with a gap, this method's works of separation did worse than predicting no change. They are those of ideal, clean faces, and can be many times the measured ones, above all on diamond, SiC and nitrides.", "no_result": "In the learned potential PET-MAD the two crystals' atoms mix at once, so the search found no abrupt interface.", "run_times": ["r²SCAN+rVV10 potentials and edges of a bulk crystal in our DFT code (40 atoms): 16 s on 16 vCPUs (Intel Xeon).", "HSE06 band edges of a bulk crystal in our DFT code (40 atoms): 50 s on 60 vCPUs (AMD EPYC)."]}